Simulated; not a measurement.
{"property": "nucleation of a metal on a surface: a small cluster, flat against heaped", "metal": "Ta", "atoms": 3, "substrate": "Cu(111)", "series": ["Ta clusters on Cu(111), by the number of atoms", "Clusters of 3 atoms on Cu(111), by the metal", "Clusters of 3 Ta atoms, by the substrate"], "slab": "The slab was cut from the bulk crystal, and its lowest 32 atoms are held. Its cell has 64 atoms.", "method": "Plane-wave PAW DFT, with a dipole correction, a 3×3 k-mesh and 0.15 eV of Gaussian smearing, from which the energies are extrapolated to none. r²SCAN+rVV10 (cutoff 450 eV) chose the structures. RPBE (420 eV) and PBEsol (420 eV) relaxed those again wherever they give a value, with no wider search. Each of these has its own lattice constant. In the DFT code each final energy had a search for lower electronic states with collinear spins, which doesn't try every magnetic order. There is no spin–orbit, zero-point or thermal term, and no vibrations were calculated. The free atom is in each method's lowest state, which needn't be the real atom's.", "search": "The learned potentials PET-MAD-S v1.6.0 and PET-OMat-S v1.0.0 (with D3) relaxed 200 random, grown and altered starts, and any that split or came within 4.3 Å of its periodic image was dropped. r²SCAN+rVV10 at 450 eV on a 2×2 k-mesh shifted off Γ began to relax 7 of their low structures, and went on with 5, of which 3 had the full settings. A potential also chose some of the relaxations' steps, but every structure here ends on DFT's own forces (at most 0.06 eV/Å, or 0.08 in the other relaxed methods).", "definitions": "A cluster is heaped if an atom sits on top of others, or stands over 1.2 Å above one and clearly further from the slab, so an upright one counts. Any other is called flat, and can be tilted, puckered or even three-dimensional. Either may be a saddle. One under which a bond of the slab has parted counts apart, as reacted. Reactions, alloying and defects weren't searched for. But for their difference, the energies are of the lower of flat and heaped, and a positive binding is a gain.", "known_errors": "This method missed our own marks against measurements. In r²SCAN+rVV10, dimers' binding on metals had a median error of 47% (0.09 eV; always guessing the measured median gives 34%), too strong in 6 of 14, with the right sign in 10 of 11 changes over 0.1 eV. Lone atoms' binding, nearly all on metals, had a median error of 26% (0.53 eV; always guessing the measured median gives 15%), too strong in 21 of 26, with the right sign in 48 of 62 changes over 0.1 eV. Whether the flat cluster of six is the lower gave the observed wetting in 50 of 59 pairs, and wrongly said 'wets' in 9 and 'does not wet' in 0, while guessing that metals alone are wetted gets 50. No nitride, silica or passivated face was among these. A search of twice the effort from another seed, on 25 random pairs of this sort, ended over 0.1 eV lower for 8 of 129 structures and as much higher for 1 (by at most 1.2 eV, or 11% of that one's binding against free atoms). It found 6 forms that the first hadn't, and missed 3. With a denser mesh (and a metal one layer thicker) or a wider sheet, the binding per atom of 12 clusters of four against free atoms moved by at most 0.09 eV (2%). Heaped less flat moved by at most 0.11 eV (10% of its mean size), but for one case whose new search missed the lowest heap, by 2.0 eV.", "doubts": ["Some of these results are doubtful; see the notes after them."], "energies_eV": {"binding per atom, against lone adatoms": {"r²SCAN+rVV10": 1.83, "RPBE": 1.88, "PBEsol": 2.0}, "binding of the last atom, against a lone adatom": {"r²SCAN+rVV10": 3.18, "RPBE": 3.22, "PBEsol": 3.38}, "energy per atom over the bulk metal": {"r²SCAN+rVV10": 2.39, "RPBE": 2.26, "PBEsol": 2.35}, "binding per atom, against free atoms": {"r²SCAN+rVV10": 5.91, "RPBE": 5.22, "PBEsol": 6.58}}, "agreement_on_the_sign": {"binding per atom, against lone adatoms": "all 3 methods agree"}, "forms_not_found": {"heaped": "The potentials' search gave no heaped structure, so DFT tried none."}, "reacted_over_the_lowest_intact_in_r²SCAN+rVV10_eV": -0.81, "structures_in_r²SCAN+rVV10": {"surface_cell_ang": [[10.07, 0.0], [5.04, 8.72]], "flat": {"shape": "planar", "raised_atoms": 0, "distances_between_neighbours_ang": [2.54, 2.54, 2.54], "each_atom's_nearest_in_the_slab_ang": ["Cu 2.58, Cu 2.58, Cu 2.61", "Cu 2.58, Cu 2.58, Cu 2.61", "Cu 2.58, Cu 2.58, Cu 2.61"], "heights_over_the_clean_slab's_highest_atom_but_H_ang": [2.1, 2.1, 2.1], "largest_move_of_a_slab_atom_but_H_ang": 0.07, "bader_charge_e": 1.24, "atoms'_Hirshfeld_moments_muB": [0.3, 0.3, 0.3], "moment_of_the_cell_muB": 0.8, "work_function_eV": 3.58, "binding_within_the_cluster_lifted_off_and_frozen_eV": 9.1, "binding_of_that_frozen_cluster_to_the_slab_eV": 8.63, "distance_to_its_periodic_image_ang": 7.5, "atoms_from_its_middle_ang": ["Ta 0.00 1.47 0.00", "Ta 1.27 -0.73 0.00", "Ta -1.27 -0.73 0.00"], "nearest_slab_atoms_ang": ["Cu -1.30 0.75 -2.11", "Cu 1.30 0.75 -2.11", "Cu 0.00 -1.51 -2.11", "Cu 0.00 2.96 -2.14", "Cu -2.56 -1.48 -2.14", "Cu 2.56 -1.48 -2.14"]}, "reacted": {"shape": "planar", "distances_between_neighbours_ang": [2.42, 2.66, 2.79], "each_atom's_nearest_in_the_slab_ang": ["Cu 2.60, Cu 2.60, Cu 2.61, Cu 2.61, Cu 2.61, Cu 2.63", "Cu 2.49, Cu 2.58, Cu 2.79", "Cu 2.51, Cu 2.60, Cu 2.61"], "heights_over_the_clean_slab's_highest_atom_but_H_ang": [0.3, 2.14, 2.09], "slab_bonds_parted": {"Cu–Cu": 10}, "largest_move_of_a_slab_atom_but_H_ang": 2.63, "bader_charge_e": 1.76, "atoms'_Hirshfeld_moments_muB": [0.0, 0.0, 0.0], "moment_of_the_cell_muB": 0.0, "work_function_eV": 3.83, "distance_to_its_periodic_image_ang": 7.9, "atoms_from_its_middle_ang": ["Ta 0.57 -0.93 -1.21", "Ta -1.24 -0.28 0.63", "Ta 0.67 1.21 0.58"], "nearest_slab_atoms_ang": ["Cu -2.02 -1.04 -1.61", "Cu 1.97 1.25 -1.56", "Cu -1.71 2.25 0.44", "Cu -0.67 -3.19 -1.43", "Cu -0.72 1.30 -1.61", "Cu 1.87 -3.17 -1.45", "Cu 3.17 -0.97 -1.46", "Cu 0.61 0.49 -3.55", "Cu -0.64 -1.70 -3.54", "Cu 1.87 -1.68 -3.52", "Cu 0.59 3.37 -1.38", "Cu -3.17 1.20 -1.37"]}}, "lone_adatom": {"binding_against_the_free_atom_eV": {"r²SCAN+rVV10": 4.08, "RPBE": 3.33, "PBEsol": 4.58}, "in_r²SCAN+rVV10": {"each_atom's_nearest_in_the_slab_ang": ["Cu 2.37, Cu 2.37, Cu 2.64, Cu 2.72"], "heights_over_the_clean_slab's_highest_atom_but_H_ang": [1.8], "largest_move_of_a_slab_atom_but_H_ang": 0.19, "bader_charge_e": 0.67, "atoms'_Hirshfeld_moments_muB": [1.8], "moment_of_the_cell_muB": 2.5, "work_function_eV": 4.0}}, "free_atom's_unpaired_electrons": {"r²SCAN+rVV10": 3.0, "RPBE": 3.0, "PBEsol": 3.0}, "bulk_metal_cohesive_energy_eV": {"r²SCAN+rVV10": 8.31, "RPBE": 7.48, "PBEsol": 8.93}, "clean_slab_in_r²SCAN+rVV10": {"work_function_eV": 4.93}, "other_runs": "Those of the lone adatom, the clean slab and the other references are in this pair's record of two atoms, and each smaller cluster's in its own.", "notes_on_the_results": {"doubts": ["With 3 Ta a reacted structure lies lower in r²SCAN+rVV10, so the intact ones that the energies use are only metastable."]}, "run_times": ["search for a cluster's structures on the learned potential PET-MAD-S v1.6.0 (67 atoms): 537 s on 8 vCPUs (AMD EPYC).", "search for a cluster's structures on the learned potential PET-OMat-S v1.0.0 (67 atoms): 263 s on 8 vCPUs (AMD EPYC).", "r²SCAN+rVV10 points of a first look at a cluster (first steps chosen on PET-MAD-S v1.6.0, corrected to them), in the DFT code, 2 runs (67 atoms): 80 to 127 s each on 8 vCPUs (AMD EPYC, Intel Xeon).", "r²SCAN+rVV10 points of a first look at a cluster (first steps chosen on PET-OMat-S v1.0.0, corrected to them), in the DFT code, 5 runs (67 atoms): 90 to 160 s each on 8 vCPUs (AMD EPYC, Intel Xeon).", "r²SCAN+rVV10 points that relax a cluster (first steps chosen on PET-OMat-S v1.0.0, corrected to them), in the DFT code (67 atoms): 202 s on 8 vCPUs (Intel Xeon).", "r²SCAN+rVV10 points that relax a cluster, with the search for lower states (first steps chosen on PET-OMat-S v1.0.0, corrected to them), in the DFT code, 2 runs (67 atoms): 1,215 to 1,607 s each on 16 vCPUs (AMD EPYC, Intel Xeon).", "r²SCAN+rVV10 points that relax a cluster, with the search for lower states (first steps chosen on PET-MAD-S v1.6.0, corrected to them), in the DFT code (67 atoms): 2,462 s on 16 vCPUs (Intel Xeon).", "RPBE points that relax a cluster, with the search for lower states (first steps chosen on PET-MAD-S v1.6.0, corrected to them), in the DFT code (67 atoms): 744 s on 16 vCPUs (AMD EPYC 9755).", "PBEsol points that relax a cluster, with the search for lower states (first steps chosen on PET-MAD-S v1.6.0, corrected to them), in the DFT code (67 atoms): 243 s on 16 vCPUs (AMD EPYC).", "r²SCAN+rVV10 single points of a cluster lifted off its slab, with the search for lower states, in the DFT code (3 atoms): 196 s on 8 vCPUs (AMD EPYC)."]}